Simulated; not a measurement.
{"formula": "Fr4ZnSb2", "space_group": "R-3m", "property": "Bader charges", "method": {"name": "r²SCAN+rVV10, with Bader's analysis of the density", "program": "our DFT code", "known_error": "In our tests on over 100 crystals, our DFT code's and VASP's mean charges of an element differed by 0.01 e in the median, and by about 0.3 e at most, in perchlorates, where our DFT code's match a calculation with all the electrons."}, "notes": ["A Bader charge is not an oxidation state: in a salt it's usually smaller, and in an alloy it also counts how the atoms share the space.", "Our own script averages the atoms' charges, and gives any maximum of the density on a bond between two like atoms of a non-metal or metalloid to those atoms.", "The values leave out spin–orbit coupling.", "The remaining notes are on the crystal's structure and ground state.", "Nearly all the compounds of Fr from which the hull is built are copies of like elements' compounds, so a missing competing phase is likelier than usual.", "Without spin–orbit coupling, a narrow gap in r²SCAN+rVV10 of a compound of Sb, Te, Hg or Tl can be too wide as well as too narrow."], "structure": {"cell": {"a": 6.528, "c": 30.432}, "sites": [["Fr", "6c", 0, 0, 0.2082], ["Fr", "6c", 0, 0, 0.3693], ["Zn", "3a", 0, 0, 0], ["Sb", "6c", 0, 0, 0.0812]], "relaxed_in": "r²SCAN+rVV10", "starting_structure": "a guess, made by putting other elements into a structure that a learned potential had relaxed, and scaling its cell"}, "values": {"mean_charges_e": {"Fr": 0.68, "Zn": -0.1, "Sb": -1.32}, "mean_basin_volumes_Å3": {"Fr": 50.2, "Zn": 27.5, "Sb": 62.7}}, "ground_state": {"method": "r²SCAN+rVV10", "program": "our DFT code", "energy_above_hull_meV_per_atom": 0, "magnetic_order": "none"}, "notes_on_the_results": {"notes": ["The basins leave out 6% of the cell, where the density is under 0.001 electrons per bohr³."]}, "run_times": {"this_property": ["Our DFT code, r²SCAN+rVV10 single point with Bader charges (7 atoms, 108 k-points): 79 s on 4 vCPUs (Intel Xeon)."]}}